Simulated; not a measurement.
{"property": "local vibrational modes of a defect", "host": "α-quartz SiO₂", "formula": "SiO2", "defect": "C on a site of Si paired with Hf on a site of Si", "symbol": "C_Si–Hf_Si", "charge": "+1", "space_group_of_the_host": "P3_221", "series": ["Local modes of C on a site of Si paired with another defect, in α-quartz SiO₂", "Local modes of C_Si–Hf_Si in α-quartz SiO₂, by charge", "Local modes of C_Si–Hf_Si(+1) across hosts"], "method": "Every value is calculated by DFT, and not measured, in the plane-wave PAW program VASP 6.6.1, and is in the meta-GGA r²SCAN unless it's under another method's name. The cell has 72 sites, on the lattice of r²SCAN in our DFT code, with one mean-value k-point, a cutoff of 500 eV and the PAW files C_GW_new, Hf_sv_GW, O_GW_new and Si. Its charge has a uniform background, and its forces no correction for that. Each run began with a rough one in PBEsol, from neutral atoms, whose mismatch in charge can set off a BRMIX warning there. The form and spin that it starts from were the lowest at this charge in HSE06, in a search of many sites, shapes and spins in our DFT code, on an earlier build, in which this charge is stable for some Fermi levels. That leaves out states whose carrier spreads into the host's bands. Such a search misses a lower form in about 4% of cases. r²SCAN relaxed that start, and moved the light atom (C#1) by ±0.02 Å along three axes. The other force constants began as the perfect supercell's in r²SCAN, with guessed springs for new bonds. Those that a local mode needs were then calculated, by further moves along it, until at least 95% of it lay along calculated moves. That analysis is by our own code. To compare methods, the screened hybrid HSE06 and the GGAs PBEsol and RPBE were each set to relax the defect in that cell, and to move it there along the highest of those modes, up to three (only the highest of a degenerate set), allowing for a small change in their shape. All keep that one lattice. Each method's own would change its values. There is no dispersion term, spin–orbit coupling, temperature or zero-point expansion of the lattice.", "lab_check": "For modes of heavier atoms, r²SCAN passed a check against 45 measured lines in semiconductors, with none in an oxide. It found no mode for one. Its harmonic values of the rest were 2.0% off on average and 9% at worst, and its changes between defects in one host were 8% off, with the right sign in 269 of the 270 that were over 3%. HSE06 was about 2% off, and PBEsol and RPBE 3 to 4% too low. Over both H and heavier atoms, 45 isotope shifts were 4.6% off. Most of the measured lines were read in abstracts, reviews and tables, and no mode in a gap of the host's bands was among them.", "known_error": "In 95 defects in oxides, nitrides and other crystals with wide gaps, a cell of about twice this size changed local modes by 0.5% on average and 2.6% at most, but for one that relaxed otherwise. A 2×2×2 k-mesh changed those of about 120 defects by 0.2% on average and 3% at most. Harder PAW files at 950 eV changed 115 defects' modes by 0.5% on average and 7% at most. Moving every atom changed three defects' by at most 0.2%. A mode near a band's edge can count as local in one cell and not in another, and one can be missed if it's weakly localised, above all in a gap, or if it lies mostly on a displaced neighbour. Under 1,000 cm⁻¹ HSE06's values, which come from its forces, are now and then rough. ", "definitions": "A local mode here lies outside the perfect crystal's phonon bands (over 1% above their top, or in a gap and 2.5% clear of them), and has at least 30% of its kinetic energy on the light atoms and their neighbours. The defect's other atoms may have modes of their own, which are given apart, and only where they were calculated and lie over 2% above the bands. The point group is that of the atoms within about 3 Å of the defect, to 0.05 Å. Modes that it makes degenerate are given as one, at their mean, since the cell's shape and its k-points can split them, and can lower the point group too. Wavenumbers are harmonic unless they're called anharmonic, and are for each element's commonest isotope. Whether a mode shows in infrared absorption or Raman scattering isn't calculated. A light atom's force constants and own wavenumbers are with every other atom held, along its three principal axes, and aren't lines of a spectrum. Its quartiles are those of the wavenumbers among which its kinetic energy along that axis is shared once all atoms move. Inside the host's bands these are rough, since they rest mostly on the perfect crystal's force constants, and are no sharp lines. A small v is a vacancy.", "notes": ["PBEsol has no values, as by our test it relaxed to another structure, or put the unpaired electrons elsewhere."], "structure_in_r²SCAN": {"shape": "One C lies 0.95 Å from a 4-fold site of Si, with 3 O at 1.25 to 1.30 Å. One Hf lies 0.39 Å from a 4-fold site of Si, with 5 O at 1.90 to 2.77 Å. Those two atoms are 3.11 Å apart.", "point_group": "C1", "atoms_Å": {"C#1": "0.000 0.000 0.000", "O#2": "0.294 -0.788 -0.926", "O#3": "-0.162 1.254 -0.224", "O#4": "-0.155 -0.453 1.211", "Hf#5": "1.715 -2.225 -1.336", "O#6": "2.546 -0.377 0.553"}, "largest_force_left_eV/Å": 0.007}, "electrons_in_r²SCAN": {"net_spin_μB": 1, "moments_in_the_atoms'_spheres_μB": {"O#6": 0.73}, "least_gap_within_one_spin_at_the_k_point_eV": 1.2, "energies_of_other_net_spins_above_it_unrelaxed_eV": {"3 μB": 5.66}}, "top_of_the_host's_phonon_bands_in_r²SCAN": "1226 cm⁻¹, from the force constants of a perfect cell of 144 sites. Those lack the long-range field of the longest longitudinal optical waves, which may lie higher, or in a gap. Without that field a gap among the optical bands can also close, and a mode in it then isn't listed.", "local_modes": [{"r²SCAN_wavenumber_cm⁻¹": 1587, "degeneracy": 1, "lies": "29% above the host's phonon bands", "motion": "It mainly stretches O#2–C#1.", "shares_of_its_kinetic_energy": {"C#1": 0.68, "O#2": 0.25, "O#3": 0.04}, "moves_for_a_longest_of_1": {"C#1": "-0.29 0.73 0.62", "O#2": "0.14 -0.34 -0.38", "O#3": "0.03 -0.20 -0.01", "O#4": "0.03 -0.01 -0.08"}, "changes_of_bonds_with_those_moves": {"C#1–O#2": 1.51, "C#1–O#3": -0.84, "C#1–O#4": -0.44}, "direction_of_C#1's_move": "52° from the c axis", "isotopes_in_r²SCAN": [{"change": "¹³C in place of ¹²C at C#1", "wavenumber_cm⁻¹": 1545, "shift_cm⁻¹": -42.2}, {"change": "¹⁸O in place of ¹⁶O at O#2", "wavenumber_cm⁻¹": 1566, "shift_cm⁻¹": -21.2}], "by_method_cm⁻¹": {"r²SCAN": 1587, "HSE06": 1633, "RPBE": 1539}, "methods'_range_as_%_of_their_mean": 5.9}, {"r²SCAN_wavenumber_cm⁻¹": 1466, "degeneracy": 1, "lies": "20% above the host's phonon bands", "shares_of_its_kinetic_energy": {"C#1": 0.69, "O#3": 0.15, "O#4": 0.1}, "moves_for_a_longest_of_1": {"C#1": "0.03 0.66 -0.75", "O#2": "-0.02 0.03 0.12", "O#3": "0.05 -0.38 0.13", "O#4": "-0.05 -0.13 0.31"}, "changes_of_bonds_with_those_moves": {"C#1–O#2": -0.26, "C#1–O#3": -1.17, "C#1–O#4": 1.27}, "direction_of_C#1's_move": "42° from the c axis", "isotopes_in_r²SCAN": [{"change": "¹³C in place of ¹²C at C#1", "wavenumber_cm⁻¹": 1427, "shift_cm⁻¹": -38.9}], "by_method_cm⁻¹": {"r²SCAN": 1466, "HSE06": 1518, "RPBE": 1411}, "methods'_range_as_%_of_their_mean": 7.3}], "light_atoms_in_r²SCAN": [{"atom": "C#1", "neighbours_Å": {"O#2": 1.252, "O#3": 1.285, "O#4": 1.302}, "principal_axes": [{"axis": "-0.30 0.73 0.62", "force_constant_eV/Å²": 81.1, "own_wavenumber_cm⁻¹": 1355, "quartiles_cm⁻¹": [750, 1590, 1590]}, {"axis": "0.04 0.65 -0.76", "force_constant_eV/Å²": 70.3, "own_wavenumber_cm⁻¹": 1262, "quartiles_cm⁻¹": [800, 1470, 1470]}, {"axis": "0.95 0.20 0.22", "force_constant_eV/Å²": 23.1, "own_wavenumber_cm⁻¹": 723, "quartiles_cm⁻¹": [690, 750, 860]}]}], "bonds_by_method_Å": {"mean from C#1 to O#2 and O#3": {"r²SCAN": 1.268, "HSE06": 1.263, "RPBE": 1.281}}, "host_crystal": {"primitive_cell_Å": ["4.9192 0.0000 0.0000", "-2.4596 4.2602 0.0000", "0.0000 0.0000 5.4160"], "supercell_matrices": {"72 sites": [[-1, -2, -1], [1, 2, -1], [2, 0, -1]]}}, "run_times": ["r²SCAN relaxation, force constants and local modes, in VASP, in the small cell (72 atoms): 4,931 s on 16 vCPUs (AMD EPYC).", "HSE06 relaxation and displacements, in VASP, in the small cell, begun again by direct minimisation as density mixing had failed (72 atoms): 15,646 s on 32 vCPUs (AMD EPYC).", "PBEsol relaxation and displacements, in VASP, in the small cell (72 atoms): 2,772 s on 16 vCPUs (AMD EPYC).", "RPBE relaxation and displacements, in VASP, in the small cell (72 atoms): 2,044 s on 16 vCPUs (AMD EPYC).", "r²SCAN single point at another spin, in VASP, in the small cell (72 atoms): 160 s on 16 vCPUs (Intel Xeon)."]}